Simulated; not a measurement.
{"series": "Ordered monolayers: R = 1H,1H,2H,2H-perfluorodecyl; bare Ru(0001); 2.65 molecules per nm²", "what_changes": "the head", "about": "These values are gathered from the members' own records, and the series may have further members that aren't given here. A pair of members is compared in the methods that have both. The methods disagree on it if two put it in opposite orders, each by more than any stated margin, and it's otherwise too close to tell if one is within that margin. Signs are counted likewise. A percentage is null where the mean size is within the margin. Agreement between methods doesn't show that they're right.", "quantities": [{"quantity": "the energy of the equation, per molecule, in eV", "methods_and_checks": ["Plane-wave PAW DFT in VASP 6.6.1, at 0 K with no vibrations. rev-vdW-DF2 relaxed the structures, and r²SCAN+rVV10, optB88-vdW and BEEF-vdW are single points on those. These calculations missed our marks against measured monolayers, as their changes of work function are off by 69 to 87%, mostly too negative, and their energies are unchecked. A second, harder search of 55 random layers found a packing over 0.1 eV lower for 3 of them, by up to 0.3 eV (16%). It moved their changes of work function, which depend strongly on the packing, by about 0.14 eV (12%) on average, and by up to 1.6 eV."], "members": [{"member": "R–COOH → RCOO* + ½ H₂", "rev-vdW-DF2": -2.0, "r²SCAN+rVV10": -2.31, "optB88-vdW": -2.5, "BEEF-vdW": -1.89}, {"member": "R–C≡CH → RCC* + ½ H₂", "rev-vdW-DF2": -3.29, "r²SCAN+rVV10": -3.69, "optB88-vdW": -3.52, "BEEF-vdW": -2.83}, {"member": "R–NH₂ → RNH₂*", "rev-vdW-DF2": -1.94, "r²SCAN+rVV10": -2.21, "optB88-vdW": -2.4, "BEEF-vdW": -1.73}, {"member": "R–OH → RO* + ½ H₂", "rev-vdW-DF2": -1.49, "r²SCAN+rVV10": -1.74, "optB88-vdW": -1.97, "BEEF-vdW": -1.35}, {"member": "R–PO(OH)₂ → RPO₃* + H₂", "rev-vdW-DF2": -2.5, "r²SCAN+rVV10": -2.85, "optB88-vdW": -2.99, "BEEF-vdW": -2.23}, {"member": "R–PO(OH)₂ → RPO₃H* + ½ H₂", "rev-vdW-DF2": -2.45, "r²SCAN+rVV10": -2.84, "optB88-vdW": -2.95, "BEEF-vdW": -2.16}, {"member": "R–SH → RS* + ½ H₂", "rev-vdW-DF2": -2.87, "r²SCAN+rVV10": -3.19, "optB88-vdW": -3.19, "BEEF-vdW": -2.65}, {"member": "R–SO₃H → RSO₃* + ½ H₂", "rev-vdW-DF2": -2.42, "r²SCAN+rVV10": -2.87, "optB88-vdW": -2.9, "BEEF-vdW": -2.18}], "agreement": {"margin": 0.1, "all methods": {"on_each_member's_sign": {"agree": 8, "disagree": 0}, "on_each_pair's_order": {"agree": 24, "disagree": 0, "too_close_to_tell": 4}}, "r²SCAN+rVV10 against rev-vdW-DF2": {"on_each_member's_sign": {"agree": 8, "disagree": 0}, "on_each_pair's_order": {"agree": 24, "disagree": 0, "too_close_to_tell": 4}, "mean_difference": -0.342, "mean_absolute_difference_as_percent_of_the_mean_size": 14.5, "mean_absolute_difference_in_changes_between_members_as_percent_of_their_mean_size": 12.4}, "optB88-vdW against rev-vdW-DF2": {"on_each_member's_sign": {"agree": 8, "disagree": 0}, "on_each_pair's_order": {"agree": 24, "disagree": 0, "too_close_to_tell": 4}, "mean_difference": -0.432, "mean_absolute_difference_as_percent_of_the_mean_size": 18.2, "mean_absolute_difference_in_changes_between_members_as_percent_of_their_mean_size": 15.3}, "BEEF-vdW against rev-vdW-DF2": {"on_each_member's_sign": {"agree": 8, "disagree": 0}, "on_each_pair's_order": {"agree": 24, "disagree": 0, "too_close_to_tell": 4}, "mean_difference": 0.242, "mean_absolute_difference_as_percent_of_the_mean_size": 10.2, "mean_absolute_difference_in_changes_between_members_as_percent_of_their_mean_size": 18.1}}}, {"quantity": "the change of work function, in eV", "methods_and_checks": ["Plane-wave PAW DFT in VASP 6.6.1, at 0 K with no vibrations. rev-vdW-DF2 relaxed the structures, and r²SCAN+rVV10, optB88-vdW and BEEF-vdW are single points on those. These calculations missed our marks against measured monolayers, as their changes of work function are off by 69 to 87%, mostly too negative, and their energies are unchecked. A second, harder search of 55 random layers found a packing over 0.1 eV lower for 3 of them, by up to 0.3 eV (16%). It moved their changes of work function, which depend strongly on the packing, by about 0.14 eV (12%) on average, and by up to 1.6 eV."], "members": [{"member": "R–COOH → RCOO* + ½ H₂", "rev-vdW-DF2": -0.59, "r²SCAN+rVV10": -0.58, "optB88-vdW": -0.54, "BEEF-vdW": -0.43}, {"member": "R–C≡CH → RCC* + ½ H₂", "rev-vdW-DF2": 0.41, "r²SCAN+rVV10": 0.42, "optB88-vdW": 0.45, "BEEF-vdW": 0.55}, {"member": "R–NH₂ → RNH₂*", "rev-vdW-DF2": -1.29, "r²SCAN+rVV10": -1.32, "optB88-vdW": -1.28, "BEEF-vdW": -1.19}, {"member": "R–OH → RO* + ½ H₂", "rev-vdW-DF2": -0.72, "r²SCAN+rVV10": -0.7, "optB88-vdW": -0.7, "BEEF-vdW": -0.59}, {"member": "R–PO(OH)₂ → RPO₃* + H₂", "rev-vdW-DF2": 0.68, "r²SCAN+rVV10": 0.76, "optB88-vdW": 0.75, "BEEF-vdW": 0.9}, {"member": "R–PO(OH)₂ → RPO₃H* + ½ H₂", "rev-vdW-DF2": -1.4, "r²SCAN+rVV10": -1.4, "optB88-vdW": -1.36, "BEEF-vdW": -1.21}, {"member": "R–SH → RS* + ½ H₂", "rev-vdW-DF2": -1.03, "r²SCAN+rVV10": -1.02, "optB88-vdW": -0.99, "BEEF-vdW": -0.86}, {"member": "R–SO₃H → RSO₃* + ½ H₂", "rev-vdW-DF2": -0.79, "r²SCAN+rVV10": -0.79, "optB88-vdW": -0.75, "BEEF-vdW": -0.59}], "agreement": {"margin": 0.3, "all methods": {"on_each_member's_sign": {"agree": 8, "disagree": 0}, "on_each_pair's_order": {"agree": 20, "disagree": 0, "too_close_to_tell": 8}}, "r²SCAN+rVV10 against rev-vdW-DF2": {"on_each_member's_sign": {"agree": 8, "disagree": 0}, "on_each_pair's_order": {"agree": 21, "disagree": 0, "too_close_to_tell": 7}, "mean_difference": 0.0125, "mean_absolute_difference_as_percent_of_the_mean_size": 2.3, "mean_absolute_difference_in_changes_between_members_as_percent_of_their_mean_size": 3.7}, "optB88-vdW against rev-vdW-DF2": {"on_each_member's_sign": {"agree": 8, "disagree": 0}, "on_each_pair's_order": {"agree": 20, "disagree": 0, "too_close_to_tell": 8}, "mean_difference": 0.0387, "mean_absolute_difference_as_percent_of_the_mean_size": 4.5, "mean_absolute_difference_in_changes_between_members_as_percent_of_their_mean_size": 2.3}, "BEEF-vdW against rev-vdW-DF2": {"on_each_member's_sign": {"agree": 8, "disagree": 0}, "on_each_pair's_order": {"agree": 20, "disagree": 0, "too_close_to_tell": 8}, "mean_difference": 0.164, "mean_absolute_difference_as_percent_of_the_mean_size": 19.0, "mean_absolute_difference_in_changes_between_members_as_percent_of_their_mean_size": 5.5}}}]}